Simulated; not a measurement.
{"series": "Single impacts of Cl at 5 eV on amorphous SiO₂, along the normal, aimed at point 1 of an evenly scattered sequence", "what_changes": "the surface's ending or coverage, and with it the atoms at the aim", "about": "These values are gathered from the members' own records, and the series may have further members that aren't given here. A pair of members is compared in the methods that have both. The methods disagree on it if two put it in opposite orders, each by more than any stated margin, and it's otherwise too close to tell if one is within that margin. Signs are counted likewise. A percentage is null where the mean size is within the margin. Agreement between methods doesn't show that they're right.", "quantities": [{"quantity": "the share of its energy that the projectile takes away, in %", "methods_and_checks": ["Each value is from one trajectory of a neutral atom into a slab at rest, by Born–Oppenheimer dynamics in VASP in the functional that is named. It hasn't been checked against measurements. The periodic cells are small, which can change what leaves and the damage. Such cells were tested against much larger ones with Ar, on a learned potential. Where either cell lost an atom off its top, both lost as many in about 70%. The counts of broken bonds differed by 28% of their mean. Bonds are judged by distance."], "members": [{"member": "a rearranged form of amorphous SiO₂ with F", "note": "In r²SCAN: The Cl is reflected, and keeps 1.17 eV (23.4% of its energy). Nothing else leaves within 412 fs. No bond is left broken or new. Its own record lists a doubt.", "r²SCAN": 23.4}, {"member": "amorphous SiO₂ with 1.4 free OH per nm²", "note": "In r²SCAN: The Cl stays, and once relaxed lies 0.4 Å above the host's top, bonded to 1 Si (2.03 Å). Nothing leaves within 247 fs. Once relaxed, atoms of the slab that have moved by over 1 Å: 1 O and 1 H (the deepest began 0.6 Å beneath the host's top). The furthest move is 1.17 Å. Bonds between its remaining atoms that are broken: 1 Si–O. New ones: none. Its own record lists a doubt.", "r²SCAN": 0.0}]}, {"quantity": "the projectile's greatest depth beneath the top layer of Si atoms, in Å", "methods_and_checks": ["Each value is from one trajectory of a neutral atom into a slab at rest, by Born–Oppenheimer dynamics in VASP in the functional that is named. It hasn't been checked against measurements. That layer's height is the one above which the slab at rest has about one such atom per 30 Å²."], "members": [{"member": "a rearranged form of amorphous SiO₂ with F", "note": "Its highest Si, which is bonded to 3 O and 1 F, lies 1.1 Å above that layer, and its highest atom of any kind 2.3 Å. Its own record lists a doubt.", "r²SCAN": -0.49}, {"member": "amorphous SiO₂ with 1.4 free OH per nm²", "note": "Its highest Si, which is bonded to 4 O, lies 0.7 Å above that layer, and its highest atom of any kind 1.8 Å. Its own record lists a doubt.", "r²SCAN": -1.68}]}, {"quantity": "the greatest kinetic energy of any of the slab's atoms, in eV", "methods_and_checks": ["Each value is from one trajectory of a neutral atom into a slab at rest, by Born–Oppenheimer dynamics in VASP in the functional that is named. It hasn't been checked against measurements."], "members": [{"member": "a rearranged form of amorphous SiO₂ with F", "note": "Its own record lists a doubt.", "r²SCAN": 2.77}, {"member": "amorphous SiO₂ with 1.4 free OH per nm²", "note": "Its own record lists a doubt.", "r²SCAN": 2.31}]}, {"quantity": "the potential energy at the step with the greatest force on the projectile, in eV", "methods_and_checks": ["Single points in VASP on structures from one r²SCAN trajectory for each member, counted from the slab at rest and the projectile far away. All the methods share those structures, and what an impact leaves is partly chance, so their agreement doesn't make a jump between members a trend. No such energy has been checked against a measurement."], "members": [{"member": "a rearranged form of amorphous SiO₂ with F", "note": "Its own record lists a doubt.", "r²SCAN": 2.13, "r²SCAN+rVV10": 2.01, "PBEsol": 1.76, "RPBE": 2.38}, {"member": "amorphous SiO₂ with 1.4 free OH per nm²", "note": "Its own record lists a doubt.", "r²SCAN": 1.66, "r²SCAN+rVV10": 1.56, "PBEsol": 1.31, "RPBE": 2.04}], "agreement": {"margin": 0.2, "all methods": {"on_each_member's_sign": {"agree": 2, "disagree": 0}, "on_each_pair's_order": {"agree": 1, "disagree": 0}}, "r²SCAN+rVV10 against r²SCAN": {"on_each_member's_sign": {"agree": 2, "disagree": 0}, "on_each_pair's_order": {"agree": 1, "disagree": 0}, "mean_difference": -0.11, "mean_absolute_difference_as_percent_of_the_mean_size": 5.8, "mean_absolute_difference_in_changes_between_members_as_percent_of_their_mean_size": 4.3}, "PBEsol against r²SCAN": {"on_each_member's_sign": {"agree": 2, "disagree": 0}, "on_each_pair's_order": {"agree": 1, "disagree": 0}, "mean_difference": -0.36, "mean_absolute_difference_as_percent_of_the_mean_size": 19.0, "mean_absolute_difference_in_changes_between_members_as_percent_of_their_mean_size": 4.3}, "RPBE against r²SCAN": {"on_each_member's_sign": {"agree": 2, "disagree": 0}, "on_each_pair's_order": {"agree": 1, "disagree": 0}, "mean_difference": 0.315, "mean_absolute_difference_as_percent_of_the_mean_size": 16.6, "mean_absolute_difference_in_changes_between_members_as_percent_of_their_mean_size": 27.7}}}]}